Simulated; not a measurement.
{"property": "segregation of a dopant, solute or vacancy to a planar fault", "host": "ZnSe", "host_structure": "zinc-blende", "fault": "intrinsic stacking fault on (1 1 1)", "guest": "Te on a site of Se, neutral", "series": ["Guests on sites of Se at the intrinsic stacking fault on (1 1 1) in zinc-blende ZnSe"], "definition": "A segregation energy is that of the cell with the guest at a site, less that with it at the reference, 12.7 Å from the fault's middle. A negative one means that the fault binds the guest. The record is for this charge alone, which needn't be the stable one.", "method": "r²SCAN, with plane waves and PAW, in a fixed periodic cell of 192 sites, in which the faults lie 26 Å apart and the guest 13.9 Å from its images. The learned potential PET-MAD, which knows no charge, relaxed 20 starts, with the guest or its neighbours pushed off each site. r²SCAN relaxed every atom, from each ideal site, shaken and without symmetry. The plane waves faded out smoothly about a cutoff of 450 eV, with Gaussian smearing of 0.01 eV, and energies are taken to zero width. The k-mesh was 2×2×1, shifted off Γ. The DFT code's search for lower electronic states ran on each final structure, and included magnetic ones. HSE06 and PBEsol repeated the main sites as single points on r²SCAN's structures, at 300 and 300 eV. The structures were scaled by 0.994 for PBEsol, which brings the pure host to that functional's own volume. There is no spin–orbit coupling, and no vibration or temperature. Neighbours are listed out to 2.99 Å, or to 1.22 times the nearest one's distance if that is more.", "known_errors": "No segregation energy has been checked against a measurement. Wider or longer cells moved ten guests' energies by 0.003 eV (3%) on average, and at most by 0.019. A search with about three times the starts, and harder shakes, changed one of 32 cases drawn at random by over 0.01 eV: an interstitial H, by 0.08. None of those guests had a lone pair.", "segregation_energy_on_the_site_nearest_the_fault's_middle_eV": {"r2SCAN": -0.005, "HSE06": -0.003, "PBEsol": -0.007}, "agreement": "Every method is within 0.01 of zero.", "sites": [{"height_ang": -0.41, "segregation_energy_eV": {"r2SCAN": -0.005, "HSE06": -0.003, "PBEsol": -0.007}, "r2SCAN": {"without_the_guest": {"stacking": "hexagonal", "neighbours_ang": "4 Zn at 2.457", "bader_charge_e": -0.84}, "neighbours_ang": "4 Zn at 2.594", "move_off_the_site_ang": 0.01, "bader_charge_e": -0.62, "gap_on_a_mesh_that_misses_the_band_edges_eV": 2.59}}, {"height_ang": 2.87, "segregation_energy_eV": {"r2SCAN": -0.004, "HSE06": -0.002, "PBEsol": -0.004}, "r2SCAN": {"without_the_guest": {"stacking": "hexagonal", "neighbours_ang": "4 Zn at 2.455", "bader_charge_e": -0.84}, "neighbours_ang": "3 Zn at 2.591, 1 Zn at 2.597", "move_off_the_site_ang": 0.0, "bader_charge_e": -0.61, "gap_on_a_mesh_that_misses_the_band_edges_eV": 2.6}}, {"height_ang": -3.69, "segregation_energy_eV": {"r2SCAN": -0.001}, "r2SCAN": {"without_the_guest": {"stacking": "cubic", "neighbours_ang": "4 Zn at 2.455", "bader_charge_e": -0.84}, "neighbours_ang": "4 Zn at 2.592", "move_off_the_site_ang": 0.01, "bader_charge_e": -0.61, "gap_on_a_mesh_that_misses_the_band_edges_eV": 2.6}}, {"height_ang": -10.24, "segregation_energy_eV": {"r2SCAN": 0.0}, "r2SCAN": {"without_the_guest": {"stacking": "cubic", "neighbours_ang": "4 Zn at 2.454", "bader_charge_e": -0.84}, "neighbours_ang": "4 Zn at 2.591", "move_off_the_site_ang": 0.0, "bader_charge_e": -0.61, "gap_on_a_mesh_that_misses_the_band_edges_eV": 2.63}}, {"height_ang": 12.69, "role": "the reference", "stands_at_eV": 0.0, "r2SCAN": {"without_the_guest": {"stacking": "cubic", "neighbours_ang": "4 Zn at 2.454", "bader_charge_e": -0.84}, "neighbours_ang": "4 Zn at 2.591", "move_off_the_site_ang": 0.0, "bader_charge_e": -0.61, "gap_on_a_mesh_that_misses_the_band_edges_eV": 2.64}}], "change_in_the_fault's_energy_for_each_percent_of_those_sites_mJ_per_m2": {"about": "It's an estimate for dilute guests spread at random, with no segregation. One part sums the energies on the 3 atomic planes of Se nearest the fault, and is uncertain by about 0.2, from the reference alone. The other is from the fault's own stress, as each per cent changes the lattice by +0.08%, taken as alike along all axes.", "r2SCAN": 0.1, "its_parts": {"from_the_sites": -0.1, "from_the_lattice": 0.2}}, "relaxation_volume_at_the_reference_from_the_cell's_pressure_r2SCAN_ang3": 10.9, "clean_fault_r2SCAN": {"energy_mJ_per_m2": 18.9, "expansion_along_the_normal_ang": 0.024, "volume_for_each_site_ang3": 22.77}, "perfect_crystal_r2SCAN": {"space_group": "F-43m (216)", "unstrained_cell_to_which_the_indices_refer": {"a_ang": 5.667, "b_ang": 5.667, "c_ang": 5.667, "alpha": 90.0, "beta": 90.0, "gamma": 90.0}, "bulk_modulus_at_fixed_shape_and_sites_GPa": 65, "unstrained_gap_eV": 1.88}, "structures_r2SCAN": {"about": "The atoms are those nearest the guest, in Å from it, with z along the fault's normal.", "cell_ang": [[12.021, -6.94, 0.0], [0.0, 13.88, 0.0], [0.0, 0.0, 26.197]], "at_a_height_of_-0.41_ang": ["Te 0.000 0.000 0.000", "Zn 2.113 1.220 0.880", "Zn 0.000 -2.440 0.880", "Zn -2.113 1.220 0.879", "Zn 0.000 0.000 -2.597", "Se 2.026 3.503 0.007", "Se 4.047 0.003 0.007", "Se -2.021 -3.506 0.007", "Se 2.021 -3.506 0.007", "Se -4.047 0.003 0.007", "Se -2.026 3.503 0.007", "Se 2.025 1.169 -3.317", "Se 0.000 -2.338 -3.317", "Se -2.025 1.169 -3.317", "Se 2.023 1.168 3.327", "Se 0.000 -2.336 3.327", "Se -2.023 1.168 3.327", "Zn 0.000 0.000 4.097"], "at_the_reference": ["Te 0.000 0.000 0.000", "Zn -2.113 -1.220 0.867", "Zn 0.000 2.440 0.867", "Zn 2.113 -1.220 0.867", "Zn 0.000 0.001 -2.592", "Se 2.022 3.505 0.001", "Se 4.046 -0.001 0.001", "Se -2.024 -3.503 0.001", "Se 2.024 -3.503 0.001", "Se -4.046 -0.001 0.001", "Se -2.022 3.505 0.001", "Se 2.025 1.170 -3.308", "Se 0.000 -2.338 -3.308", "Se -2.026 1.169 -3.309", "Se -2.025 -1.169 3.311", "Se 0.000 2.338 3.311", "Se 2.025 -1.169 3.312"]}, "run_times": ["r²SCAN relaxation of the perfect crystal, in the DFT code (2 atoms): 9 s on 8 vCPUs (AMD EPYC).", "r²SCAN relaxation of a fault, with single points of it and of the perfect crystal, in the DFT code (16 atoms): 96 s on 16 vCPUs (AMD EPYC).", "a search of a guest's sites and forms on the learned potential PET-MAD (192 atoms): 77 s on 16 vCPUs (Intel Xeon).", "r²SCAN runs of the wide cell without a guest, in the DFT code, 2 runs (192 atoms): 76 to 373 s each on 16 vCPUs (AMD EPYC, Intel Xeon).", "r²SCAN relaxation and single point of a guest at one site, in the DFT code, 5 runs (192 atoms): 720 to 2,288 s each on 16 vCPUs (AMD EPYC, Intel Xeon, Intel Xeon Platinum 8259CL).", "HSE06 single points on r²SCAN's structures, in the DFT code (192 atoms): 84 s on one H100.", "PBEsol search for the perfect crystal's volume, in the DFT code (2 atoms): 4 s on 8 vCPUs (AMD EPYC).", "PBEsol single points on r²SCAN's structures, in the DFT code, 3 runs (192 atoms): 217 to 885 s each on 16 vCPUs (AMD EPYC, Intel Xeon)."]}